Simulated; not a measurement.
{"formula": "Mg3Zn2Al", "space_group": "Fd-3m", "property": "Bader charges", "method": {"name": "r²SCAN, with Bader's analysis of the density", "program": "our DFT code", "known_error": "In our tests on over 100 crystals, our DFT code's and VASP's mean charges of an element differed by 0.01 e in the median, and by about 0.3 e at most, in perchlorates, where our DFT code's match a calculation with all the electrons."}, "notes": ["A Bader charge is not an oxidation state: in a salt it's usually smaller, and in an alloy it also counts how the atoms share the space.", "Our own script averages the atoms' charges, and gives any maximum of the density on a bond between two like atoms of a non-metal or metalloid to those atoms.", "Electrons between the atoms, as in an electride, count as an atom's unless the density has a maximum there."], "values": {"mean_charges_e": {"Mg": 1.29, "Zn": -2.03, "Al": 0.2}, "mean_basin_volumes_Å3": {"Mg": 9.7, "Zn": 31.5, "Al": 17.1}}, "structure": {"origin_choice": 2, "cell": {"a": 12.042}, "sites": [["Mg", "48f", 0.432, 0.125, 0.125], ["Zn", "32e", 0.2098, 0.2098, 0.2098], ["Al", "16c", 0, 0, 0]], "relaxed_in": "r²SCAN", "starting_structure": "a guess, made by putting other elements into another crystal's structure, and relaxing or resizing it with learned potentials"}, "ground_state": {"method": "r²SCAN", "program": "our DFT code", "energy_above_hull_meV_per_atom": 0, "magnetic_order": "none"}, "run_times": {"this_property": ["Our DFT code, r²SCAN single point with Bader charges (24 atoms, 6×6×6 k-mesh): 73 s on 4 vCPUs (AMD EPYC)."]}}